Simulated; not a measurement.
{"subject": "Segregation of Ag to the Σ11 (113)[1-10] symmetric tilt boundary of Cu (fcc)", "series": ["Guests at the Σ11 (113)[1-10] symmetric tilt boundary of Cu (fcc), in which the guest changes", "Ag at the grain boundaries of Cu (fcc), in which the boundary changes", "Ag at the Σ11 (113)[1-10] symmetric tilt boundary of fcc metals, in which the host changes"], "method": "Plane-wave PAW r²SCAN, at a cutoff of 450 eV, with no spin–orbit coupling, zero-point energy or entropy. The periodic cell has 176 sites and one guest for every 0.85 nm² of the boundary, 9.8 Å from its images. Its size is fixed, and its second boundary, whose atoms are held, is 12.0 Å away. The learned potential PET-MAD proposed forms at the boundary from 19 starts. r²SCAN relaxed 4 of those forms, mostly the likeliest to be lowest. The perfect crystal, in a cell of 108 sites, was searched likewise. The starts had the guest both on sites and in holes, and an atom that it replaces goes to the perfect crystal. A guest beside a vacancy wasn't tried, and a large one may lie lower there. Relaxations ran to 0.015 eV/Å, looser than the program's default, on 4 k-points with a Gaussian smearing of 0.25 eV. Each energy is a single point on 30 k-points, at a smearing of 0.15 eV, with a search for lower electronic states, extrapolated to no smearing. In those the program solves a few k-points and interpolates to the rest, which isn't its default, and the search's trials take a coarser mesh. The other cells' meshes are about as dense. The other methods are such single points on r²SCAN's lowest structures, scaled to their own volume of Cu: PBEsol (360 eV, lengths × 0.9964) and RPBE (360 eV, lengths × 1.0269). Neighbours are an element's atoms up to 1.25 times as far as its nearest. A segregation energy is a form's energy less that of the guest's lowest form in the perfect crystal, so a negative one means that the boundary binds it. Whether the guest would dissolve or precipitate isn't tested.", "known_errors": "In our tests on 14 cases in metals, twice the area moved the lowest segregation energy by 0.04 eV on average (6% of the mean size, and at most 0.20 eV), and the change in the work of separation by 0.05 eV on average (5% of the mean size, and at most 0.39 eV). Harder searches on other potentials found a form over 0.05 eV lower, in the bulk or at the boundary, in none of 40 random cases, and on the faces in 1 of 40.", "lab_check": "This sort missed its lab check, of segregation energies in metals. Differences between guests' enthalpies in one metal were off by 0.43 eV, or 139% of their measured size. The median of three of our higher-energy boundaries stood for a polycrystal. Ours is the lowest site's energy at 0 K, while a measurement is made hot, and averages over many sites.", "clean_boundary": {"method": "r²SCAN", "crystal": "fcc", "sigma": 11, "disorientation_deg": 50.48, "energy_J_m2": 0.348, "excess_volume_A": 0.14, "work_of_separation_J_m2": 3.36, "roomiest_hole_radius_A": 1.92, "roomiest_hole_radius_in_the_bulk_A": 1.79, "repeat_in_coincidence_cells": 1, "found_by": "A search of 2,376 trials on interatomic potentials, ranked by the learned PET-MAD, varied the grains' slide, the boundary's number of atoms and its repeat, at the crystal's composition. r²SCAN relaxed the lowest candidates, and this is the lowest of those that ended soundly, or the simplest that ties with it."}, "in_the_perfect_crystal": [{"form": "in place of Cu", "r²SCAN": {"site_without_the_guest": {"neighbours": "12 Cu at a mean 2.53 Å", "Voronoi_volume_A3": 11.4}, "guest_to_neighbours_A": {"Cu": [2.59, 2.59, 2.59, 2.59, 2.59, 2.59, 2.59, 2.59, 2.59, 2.59, 2.59, 2.59]}, "guest_Voronoi_volume_A3": 12.3, "largest_move_of_the_host_A": 0.06, "guest_Bader_charge_e": -0.17}}], "at_the_boundary": [{"form": "in place of Cu, on the plane (the roomiest site)", "such_places_per_nm2": 9.43, "r²SCAN": {"site_without_the_guest": {"neighbours": "12 Cu at a mean 2.57 Å", "Voronoi_volume_A3": 12.1}, "guest_to_neighbours_A": {"Cu": [2.6, 2.6, 2.61, 2.61, 2.62, 2.62, 2.63, 2.63, 2.66, 2.66, 2.67, 2.67]}, "guest_Voronoi_volume_A3": 13.0, "largest_move_of_the_host_A": 0.1, "guest_Bader_charge_e": -0.15, "segregation_energy_eV": -0.25}}, {"form": "in place of Cu, 1.2 Å from the plane", "such_places_per_nm2": 18.87, "r²SCAN": {"site_without_the_guest": {"neighbours": "11 Cu at a mean 2.52 Å", "Voronoi_volume_A3": 11.8}, "guest_to_neighbours_A": {"Cu": [2.46, 2.59, 2.59, 2.59, 2.6, 2.6, 2.6, 2.61, 2.62, 2.65, 2.66]}, "guest_Voronoi_volume_A3": 12.9, "largest_move_of_the_host_A": 0.14, "guest_Bader_charge_e": -0.15, "segregation_energy_eV": -0.13}}, {"form": "in place of Cu, 2.2 Å from the plane", "such_places_per_nm2": 18.87, "r²SCAN": {"site_without_the_guest": {"neighbours": "12 Cu at a mean 2.53 Å", "Voronoi_volume_A3": 11.5}, "guest_to_neighbours_A": {"Cu": [2.57, 2.58, 2.58, 2.59, 2.59, 2.61, 2.61, 2.62, 2.62, 2.62, 2.62, 2.62]}, "guest_Voronoi_volume_A3": 12.4, "largest_move_of_the_host_A": 0.1, "guest_Bader_charge_e": -0.18, "segregation_energy_eV": -0.06}}, {"form": "in place of Cu, 3.3 Å from the plane (the tightest site)", "such_places_per_nm2": 18.87, "r²SCAN": {"site_without_the_guest": {"neighbours": "12 Cu at a mean 2.52 Å", "Voronoi_volume_A3": 11.4}, "guest_to_neighbours_A": {"Cu": [2.58, 2.58, 2.58, 2.58, 2.58, 2.59, 2.59, 2.59, 2.59, 2.61, 2.61, 2.61]}, "guest_Voronoi_volume_A3": 12.3, "largest_move_of_the_host_A": 0.1, "guest_Bader_charge_e": -0.17, "segregation_energy_eV": 0.01}}], "lowest_form": {"segregation_energy_eV": {"r²SCAN": -0.25, "PBEsol": -0.25, "RPBE": -0.21}, "agreement": "The methods agree on the sign. In r²SCAN, PBEsol and RPBE the boundary binds the guest. They span 0.04 eV, or 16% of the largest."}, "cohesion": {"method": "The cell is parted at the weakest cut that was found for the clean boundary (others may be as weak) by 13 Å of vacuum, with a dipole correction, and relaxed. The change in the work of separation is the guest's energy on the faces less that in its lowest form at the boundary (Rice and Wang's measure), so a positive one strengthens it and a negative one embrittles it. This is ideal brittle parting, with no plasticity, and it matters only as far as the guest gathers there. r²SCAN relaxed 3 of the potential's forms on the faces.", "lab_check": "This sort passed its lab check, of the sign of a guest's effect on cohesion in metals. Most of those measurements are loose, and the size of the change is unchecked.", "with_the_guest_in_its_lowest_form_on_or_just_under_either_face": {"form": "in place of Cu, 0.3 Å beyond the outermost plane of a face", "r²SCAN": {"site_without_the_guest": {"neighbours": "7 Cu at a mean 2.48 Å"}, "guest_off_that_site_A": 0.32, "guest_to_neighbours_A": {"Cu": [2.61, 2.62, 2.62, 2.66, 2.66, 2.69, 2.69]}, "largest_move_of_the_host_A": 0.11, "guest_Bader_charge_e": -0.08, "change_in_work_function_eV": -0.05, "segregation_energy_eV": -0.76}, "change_in_work_of_separation_eV_per_guest": {"r²SCAN": -0.51, "PBEsol": -0.45, "RPBE": -0.46}, "at_this_coverage": {"r²SCAN": {"J_m2": -0.1, "percent_of_the_clean_work": -2.9}}, "agreement": "The methods agree on the sign. In r²SCAN, PBEsol and RPBE it lowers the work of separation of the boundary. They span 0.06 eV, or 12% of the largest."}, "with_the_guest_left_where_that_cut_finds_it": "the same form"}, "structure": {"about": "The lowest form at the boundary, relaxed in r²SCAN, in Å, from the guest outwards. The boundary is normal to z.", "cell": [[5.057, -8.386, 0.0], [5.057, 8.386, 0.0], [0.0, 0.0, 24.006]], "atoms": "Ag 0.00 0.00 0.00; Cu 2.59 0.05 0.00; Cu -2.60 0.05 0.00; Cu -0.01 -2.30 -1.22; Cu -0.01 -2.30 1.23; Cu 1.28 -0.32 -2.26; Cu 1.28 -0.32 2.26; Cu -1.30 -0.32 2.26; Cu -1.30 -0.32 -2.26; Cu 1.28 1.99 -1.21; Cu 1.29 1.99 1.21; Cu -1.30 1.99 1.21; Cu -1.30 1.99 -1.21; Cu 2.51 -2.23 -1.20; Cu 2.52 -2.23 1.20; Cu -2.53 -2.23 1.20; Cu -2.54 -2.23 -1.20; Cu -0.01 1.59 3.32; Cu -0.01 1.59 -3.32; Cu 1.26 -4.17 0.00; Cu -1.27 -4.17 0.00; Cu 3.79 -0.31 -2.22; Cu 3.79 -0.31 2.22; Cu -3.81 -0.31 2.22; Cu -3.81 -0.31 -2.22; Cu 1.25 -2.61 -3.35; Cu 1.25 -2.61 3.35; Cu 1.26 4.25 0.00; Cu 3.79 1.96 -1.20; Cu -1.28 -2.61 3.35; Cu -1.27 4.25 0.00; Cu -1.28 -2.61 -3.35; Cu 3.80 1.96 1.20; Cu -3.80 1.96 1.20; Cu -3.81 1.96 -1.20; Cu -0.02 -0.70 4.40; Cu -0.02 -0.70 -4.40; Cu -0.01 3.89 2.21; Cu -0.01 3.89 -2.21; Cu 2.52 1.59 -3.34; Cu 2.53 1.59 3.34; Cu -2.55 1.59 3.34; Cu -2.55 1.59 -3.34; Cu -0.01 -4.53 -2.23; Cu -0.01 -4.53 2.23; Cu 2.52 -0.69 -4.40; Cu 2.52 -0.69 4.40; Cu -2.55 -0.69 4.40; Cu -2.55 -0.69 -4.40; Cu 2.53 3.89 -2.21; Cu 2.53 3.89 2.21; Cu -2.54 3.89 2.21; Cu -2.55 3.89 -2.21; Cu 1.25 3.50 4.38; Cu 1.25 3.50 -4.38; Cu 1.24 1.21 -5.48; Cu 1.25 1.21 5.48; Cu -1.28 3.50 4.38; Cu -1.28 3.50 -4.38; Cu -1.28 1.21 -5.48; Cu -1.28 1.21 5.48; Cu -0.02 -2.99 5.49; Cu -0.02 -2.99 -5.49; Cu -0.01 6.16 -1.20; Cu -0.01 6.16 1.20; Cu 1.25 -4.89 4.39; Cu 1.25 -4.89 -4.39; Cu -1.28 -4.89 4.39; Cu -1.28 -4.89 -4.39; Cu 2.51 -2.99 -5.48; Cu 2.51 -2.99 5.48; Cu 1.24 -1.08 6.54; Cu -2.55 -2.99 5.48; Cu 1.24 -1.08 -6.54; Cu -2.55 -2.99 -5.48; Cu -1.29 -1.08 6.54; Cu -1.29 -1.08 -6.54; Cu 3.77 1.21 -5.49; Cu 3.78 1.21 5.49; Cu -3.81 1.21 5.49; Cu -3.81 1.21 -5.49; Cu 1.25 5.78 -3.33; Cu 1.25 5.78 3.33; Cu -1.28 5.78 3.33; Cu -1.28 5.78 -3.33; Cu -0.02 3.12 6.53; Cu -0.02 3.12 -6.53; Cu -0.01 -6.80 3.34; Cu -0.01 -6.80 -3.34; Cu 3.77 -1.08 6.54; Cu 3.77 -1.08 -6.54; Cu -3.82 -1.08 6.54; Cu -3.82 -1.08 -6.54; Cu 2.50 3.11 6.54; Cu 2.50 3.11 -6.54; Cu -2.55 3.11 6.54; Cu -0.03 0.82 7.63; Cu -0.03 0.82 -7.63; Cu -2.55 3.11 -6.54; Cu -0.02 5.40 5.48; Cu -0.02 5.40 -5.48; Cu 2.50 0.82 -7.63; Cu 2.50 0.82 7.64; Cu -2.55 0.82 7.64; Cu -2.55 0.82 -7.64; Cu 0.00 -8.35 0.00; Cu -0.02 -5.27 6.54; Cu -0.02 -5.27 -6.54; Cu 1.24 -3.37 7.64; Cu 1.24 -3.37 -7.64; Cu -1.29 -3.37 7.64; Cu -1.29 -3.37 -7.64; Cu -0.03 -1.46 8.68; Cu -0.03 -1.46 -8.68; Cu -0.01 7.69 4.39; Cu -0.02 7.69 -4.39; Cu 2.50 -1.46 8.68; Cu 2.50 -1.46 -8.68; Cu -2.56 -1.46 8.68; Cu -2.56 -1.46 -8.68; Cu 1.23 2.73 8.68; Cu 1.23 2.73 -8.68; Cu -1.29 2.73 8.68; Cu -1.29 2.73 -8.68; Cu 1.24 5.01 7.64; Cu 1.24 5.01 -7.64; Cu -1.29 5.01 7.64; Cu -1.29 5.01 -7.64; Cu 1.23 0.44 9.80; Cu 1.23 0.44 -9.80; Cu -1.30 0.44 9.80; Cu -1.30 0.44 -9.80; Cu 1.24 -5.65 8.68; Cu 1.24 -5.65 -8.68; Cu -1.29 -5.65 8.68; Cu -1.29 -5.65 -8.68; Cu -0.03 -3.75 9.80; Cu -0.03 -3.75 -9.80; Cu 3.76 0.44 9.80; Cu 3.76 0.44 -9.80; Cu -3.82 0.44 9.80; Cu -3.82 0.44 -9.80; Cu -0.03 -7.56 7.64; Cu -0.03 -7.56 -7.64; Cu 2.50 -3.75 9.80; Cu 2.50 -3.75 -9.80; Cu -2.56 -3.75 9.80; Cu -2.56 -3.75 -9.80; Cu -0.03 4.63 9.80; Cu -0.03 4.63 -9.80; Cu 1.23 -1.83 10.81; Cu 1.23 -1.83 -10.81; Cu -1.30 -1.83 10.81; Cu -1.30 -1.83 -10.81; Cu -0.03 2.36 10.81; Cu -0.03 2.36 -10.81; Cu -0.03 6.92 8.68; Cu -0.03 6.92 -8.68; Cu 2.49 2.36 10.81; Cu 2.49 2.36 -10.81; Cu -2.56 2.36 10.81; Cu -2.56 2.36 -10.81; Cu 3.76 -1.83 10.81; Cu 3.76 -1.83 -10.81; Cu -3.83 -1.83 10.81; Cu -3.83 -1.83 -10.81; Cu -0.03 0.08 12.00; Cu 2.49 0.08 12.00; Cu -2.56 0.08 12.00; Cu -0.03 -6.03 10.81; Cu -0.03 -6.03 -10.81; Cu 1.23 -4.11 12.00; Cu -1.30 -4.11 12.00; Cu 1.23 4.28 12.00; Cu -1.30 4.28 12.00; Cu -0.03 -8.30 12.00"}, "run_times": ["relaxations with the learned potential PET-MAD, which propose the guest's sites, 3 runs (108 to 176 atoms): 132 to 199 s each on 16 vCPUs (AMD EPYC, Intel Xeon).", "r²SCAN relaxation, 5 runs (108 to 176 atoms): 87 to 290 s each on 8 vCPUs (AMD EPYC).", "r²SCAN single point, with a search for lower electronic states, in the DFT code, 2 runs (108 to 176 atoms): 354 to 761 s each on 16 vCPUs (AMD EPYC).", "r²SCAN single point, with a search for lower electronic states, in the DFT code, 4 runs (108 to 177 atoms): 40 to 93 s each on one H200.", "PBEsol stresses of the perfect crystal, for its lattice, in the DFT code (1 atoms): 4 s on 16 vCPUs (AMD EPYC).", "PBEsol single point, with a search for lower electronic states, in the DFT code, 2 runs (108 atoms): 292 to 319 s each on 8 vCPUs (AMD EPYC).", "RPBE stresses of the perfect crystal, for its lattice, in the DFT code (1 atoms): 5 s on 16 vCPUs (AMD EPYC).", "RPBE single point, with a search for lower electronic states, in the DFT code, 2 runs (108 atoms): 348 to 466 s each on 8 vCPUs (AMD EPYC).", "r²SCAN relaxation, 8 runs (176 to 177 atoms): 9 to 18 s each on one H200.", "r²SCAN relaxation (176 atoms): 10 s on one H100.", "r²SCAN single point, with a search for lower electronic states, in the DFT code, 4 runs (176 atoms): 56 to 83 s each on one H100.", "PBEsol single point, with a search for lower electronic states, in the DFT code, 2 runs (176 atoms): 26 to 33 s each on one H200.", "PBEsol single point, with a search for lower electronic states, in the DFT code (176 atoms): 531 s on 16 vCPUs (AMD EPYC).", "RPBE single point, with a search for lower electronic states, in the DFT code (176 atoms): 29 s on one H100.", "RPBE single point, with a search for lower electronic states, in the DFT code (176 atoms): 399 s on 16 vCPUs (AMD EPYC).", "r²SCAN relaxation (176 atoms): 170 s on 16 vCPUs (AMD EPYC).", "PBEsol single point, with a search for lower electronic states, in the DFT code (176 atoms): 37 s on one H100.", "RPBE single point, with a search for lower electronic states, in the DFT code, 2 runs (176 atoms): 33 to 40 s each on one H200."]}